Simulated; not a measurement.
{"reaction": "SiH(CH3)3 + BH3 → SiH2(CH3)2 + BH2CH3", "what": "Exchange of ligands in the gas: CH3 on Si changes places with H on the B of BH3.", "about": "One reaction of two uncharged molecules in the gas. The first is a precursor for atomic layer or chemical vapour deposition, a fragment of one or the product of its earlier exchanges, and the other a co-reactant, etchant, by-product or radical that it may meet. Such reactions run where doses overlap, and are only analogues of those on a surface. The reaction was listed by rule, so the same pair may react faster in another way, and its molecules may never have been made. Each is taken as a monomer, though some, such as BH3 and many of Al's, dimerise. Formulas show which atoms are joined, and no multiple bonds.", "method": {"program": "PySCF 2.15.1, in Gaussian basis sets with density fitting. Elements beyond Kr have scalar-relativistic core potentials, and lighter ones no relativity.", "search": "The learned potential OrbMol-v2 searched each molecule's shapes, conformers and spins. It sought the path from random guesses with the bonds half made, and by drawing the free molecules together, and followed each saddle down on both sides. Isomers of one complex are taken to interconvert freely.", "structures": "The lowest few forms of each molecule and the lowest path's saddles were relaxed in ωB97X-D3(BJ), in def2-TZVP with def2-SVP on C and H. So were that path's intermediates, and the reactants' complex and the deepest one where the potential binds them by over 34 kJ/mol, in one whole spin. That functional also gave the harmonic vibrations (by finite differences), the dipoles, the Mayer bond orders and the Hirshfeld charges, whose free atoms are spherical, spin-restricted Hartree–Fock ones.", "energies": "Single points on those structures in def2-TZVPD, with no counterpoise correction. ωB97M-V is the main method, and each molecule has the spin that is lowest in it. Open shells are unrestricted, and so is a singlet saddle, pair's complex or molecule with a partly filled d shell, where ωB97X-D3(BJ) finds that lower. Those states were tested for stability only in that functional, from which the others start. The d⁰ molecules of Cr, Ru and Os were tested too, unless a doubt says otherwise, but are taken as open shells only where all four functionals prefer that by 8 kJ/mol or more, since exact exchange favours it. Other singlet molecules are restricted and untested. r²SCAN has no exact exchange, and usually puts barriers too low. Spin–orbit coupling is left out, but for the levels of free O, OH and halogen atoms, which are from separate first-order PBE0 runs in our DFT code.", "CCSD(T)": "On restricted Hartree–Fock orbitals with a frozen core, in def2-TZVPP, plus MP2's change on going to def2-QZVPP. It isn't extrapolated to a complete basis. Transition metals' outer s and p shells, and the d shells of Ga to Br and In to I, are correlated in these valence bases with no counterpoise correction, which overbinds their saddles and complexes (by up to 26 kJ/mol, or 39%, in a few tests in MP2).", "thermal_terms": "Ideal gases at 1 bar, of rigid rotors with unscaled harmonic vibrations, each in one conformer. The entropy of modes under about 100 cm⁻¹ is damped by Grimme's formula. All the methods share these terms.", "rates": "Transition-state theory from the free reactants over each saddle, with Eckart's tunnelling. That is in series with their meeting, as hard spheres 5 Å across, and with the products' parting, by detailed balance with such a meeting (or for a single product, with its falling apart at kT/h). They're forward rates, in the limit of high pressure, with any complex in a steady state. An error of 10 kJ/mol changes one eightfold at 300 °C. The shared entropies' error can be tenfold too, and isn't in the spread."}, "known_errors": ["Against measurements on small molecules, ωB97M-V missed three of our five marks. Its reaction enthalpies are off by 7 kJ/mol on average (8%) in 27 cases with no transition metal, which passed, and by 20 (24%) in 14 with one, which missed. Its 16 rates of abstraction are off threefold on average, which passed. Its 12 other rates are off twentyfold, and their changes between like cases by 106%, which missed. The worst are its only two of transition metals: Ti(NMe2)4 with NH3 is ten million times too slow, for no known reason, and Fe(CO)4 with H2, which changes spin, 20,000 times too fast. Its 20 activation energies are off by 7 kJ/mol (42%), which missed. In that order CCSD(T), which lacks that Ti case, is off by 6%, 16%, elevenfold, eightfold and 21%. Four more cases have no calculated rate. Nearly all the rates are of silanes and germanes, and none is of Mo, W, Ru, Rh or Ir, nor of an exchange between centres, a silylation, an addition to an oxo or a transfer of O.", "In 47 random cases with a rate, most of them small, a separate search from other random starts gave one over ten times higher in 1 (2%), by 300,000 times, and over ten times lower in 2.", "DFT refines only the potential's lowest saddle for a stage, unless that fails. "], "molecules": {"SiH(CH3)3": {"spin": "singlet", "reacting_bonds": ["Si–C 1.87 Å, order 1.11"], "charges_e": ["Si +0.36"], "dipole_D": 0.64, "symmetry_number": 3}, "BH3": {"spin": "singlet", "reacting_bonds": ["B–H 1.20 Å, order 0.98"], "charges_e": ["B +0.18"], "dipole_D": 0.0, "symmetry_number": 6}, "SiH2(CH3)2": {"spin": "singlet", "reacting_bonds": ["Si–H 1.49 Å, order 0.95"], "charges_e": ["Si +0.34"], "dipole_D": 0.83, "symmetry_number": 2}, "BH2CH3": {"spin": "singlet", "reacting_bonds": ["B–C 1.56 Å, order 1.16"], "charges_e": ["B +0.18"], "dipole_D": 0.71, "symmetry_number": 1}}, "reaction_enthalpy_at_298_K_kJ_mol": {"ωB97M-V": -10.7, "PW6B95-D3(BJ)": -13.8, "PBE0-D3(BJ)": -13.8, "r²SCAN-D4": -13.8, "CCSD(T)": -8.2, "range": "5.6 kJ/mol, 46% of their mean size", "signs": "agree"}, "of_which_zero_point_kJ_mol": 2.2, "reaction_entropy_at_298_K_J_mol_K": 25.6, "ωB97M-V_reaction_free_energy_at_1_bar_kJ_mol": {"100 °C": -20.2, "200 °C": -22.6, "300 °C": -25.0, "400 °C": -27.3}, "paths": [{"whole_spin": "singlet", "tries": 128, "path": "The lowest found. A lower one may exist.", "stages": [{"saddle_between": "the reactants' complex and the products' complex, by descents in DFT", "imaginary_mode_cm-1": "243i", "enthalpy_over_the_free_reactants_at_298_K_kJ_mol": {"ωB97M-V": 45.3, "PW6B95-D3(BJ)": 37.2, "PBE0-D3(BJ)": 29.6, "r²SCAN-D4": 35.1, "CCSD(T)": 55.5, "range": "25.9 kJ/mol, 64% of their mean size", "signs": "agree"}, "of_which_zero_point_kJ_mol": 16.5, "entropy_at_298_K_J_mol_K": -148.0, "parting": ["Si–C 1.99 Å, order 0.75", "B–H 1.21 Å, order 0.74"], "forming": ["Si–H 2.01 Å, order 0.18", "B–C 1.90 Å, order 0.48"], "other_bonds_between_the_two": ["Si–B 2.38 Å, order 0.25"], "charge_on_the_first_reactants_atoms_e": 0.22, "structure_Å": "C 0.00 0.00 0.00; H -1.01 -0.21 0.39; H 0.35 0.97 0.39; H 0.68 -0.78 0.39; Si 0.05 0.03 -1.87; H 1.27 0.86 -2.17; C 0.86 -1.53 -2.79; H 0.75 -2.58 -3.08; H 1.03 -1.00 -3.74; H 1.78 -1.53 -2.18; C -1.33 0.93 -2.76; H -2.32 0.71 -2.33; H -1.34 0.64 -3.82; H -1.14 2.01 -2.71; B -0.82 -2.16 -2.18; H -1.37 -2.45 -3.21; H -1.43 -1.29 -1.60; H -0.52 -3.05 -1.43"}], "lowest_complexes_found": [{"what": "the reactants' complex", "enthalpy_over_the_free_reactants_at_298_K_kJ_mol": {"ωB97M-V": -60.3, "PW6B95-D3(BJ)": -69.0, "PBE0-D3(BJ)": -79.2, "r²SCAN-D4": -77.1, "range": "18.9 kJ/mol, 26% of their mean size", "signs": "agree"}, "entropy_at_298_K_J_mol_K": -132.8, "parting": ["Si–C 1.86 Å, order 1.17", "B–H 1.22 Å, order 0.72"], "forming": ["Si–H 2.05 Å, order 0.21", "B–C 3.17 Å, order 0.00"], "other_bonds_between_the_two": ["Si–B 2.23 Å, order 0.33", "H–B 1.28 Å, order 0.45"], "charge_on_the_first_reactants_atoms_e": 0.25}]}], "rates": {"°C": [100, 200, 300, 400], "log10_rate_constant_cm3_per_molecule_and_s": {"ωB97M-V": [-20.5, -19.1, -18.1, -17.4], "PW6B95-D3(BJ)": [-19.4, -18.2, -17.4, -16.8], "PBE0-D3(BJ)": [-18.3, -17.4, -16.7, -16.2], "r²SCAN-D4": [-19.1, -18.0, -17.2, -16.6], "CCSD(T)": [-22.0, -20.2, -19.1, -18.2], "range": [3.7, 2.8, 2.4, 2.0]}, "ωB97M-V_log10_chance_per_collision": [-11.3, -9.9, -9.0, -8.4], "ωB97M-V_limited_at_300_°C_by": "a saddle", "ωB97M-V_tunnelling_factor_at_the_highest_saddle": [1.0, 1.0, 1.0, 1.0]}, "run_times": ["search over shapes, conformers and spins, with the learned potential OrbMol-v2, 4 runs (4 to 14 atoms): 12 to 17 s each on 4 vCPUs (AMD EPYC, Intel Xeon).", "ωB97X-D3(BJ) relaxations and vibrations, and single points in four functionals, in PySCF, 4 runs (4 to 14 atoms): 14 to 213 s each on 4 vCPUs (AMD EPYC, Intel Xeon).", "search for a reaction's path, with the learned potential OrbMol-v2, 2 runs (18 atoms): 266 to 650 s each on 16 vCPUs (AMD EPYC, Intel Xeon).", "ωB97X-D3(BJ) saddle search and vibrations, and single points in four functionals, in PySCF (18 atoms): 1,638 s on 8 vCPUs (AMD EPYC).", "ωB97X-D3(BJ) relaxation of a complex, its vibrations, and single points in four functionals, in PySCF (18 atoms): 502 s on 8 vCPUs (AMD EPYC).", "CCSD(T) in a triple-zeta basis, and MP2 in that and a quadruple-zeta one, in PySCF (18 atoms): 1,346 s on 16 vCPUs (AMD EPYC).", "CCSD(T) in a triple-zeta basis, and MP2 in that and a quadruple-zeta one, in PySCF, 2 runs (11 to 14 atoms): 155 to 525 s each on 8 vCPUs (Intel Xeon).", "CCSD(T) in a triple-zeta basis, and MP2 in that and a quadruple-zeta one, in PySCF, 2 runs (4 to 7 atoms): 5 to 24 s each on 4 vCPUs (AMD EPYC)."]}